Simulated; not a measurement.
{"subject": "Segregation of H to the Σ5 (001) twist boundary of Rh (fcc)", "series": ["Guests at the Σ5 (001) twist boundary of Rh (fcc), in which the guest changes", "H at the grain boundaries of Rh (fcc), in which the boundary changes", "H at the Σ5 (001) twist boundary of fcc metals, in which the host changes"], "method": "Plane-wave PAW r²SCAN, at a cutoff of 510 eV, with no spin–orbit coupling, zero-point energy or entropy. The periodic cell has 150 sites and one guest for every 0.72 nm² of the boundary, 8.5 Å from its images. Its size is fixed, and its second boundary, whose atoms are held, is 13.6 Å away. The learned potential PET-MAD proposed forms at the boundary from 88 starts. r²SCAN relaxed 16 of those forms, mostly the likeliest to be lowest. The perfect crystal, in a cell of 108 sites, was searched likewise. The starts had the guest both on sites and in holes, and an atom that it replaces goes to the perfect crystal. The boundary has more symmetry than the whole cell, so some of the forms that were relaxed may be near copies. Only the lowest of any that match is listed. A guest beside a vacancy wasn't tried, and a large one may lie lower there. Relaxations ran to 0.015 eV/Å, looser than the program's default, on 5 k-points with a Gaussian smearing of 0.25 eV. Each energy is a single point on 27 k-points, at a smearing of 0.15 eV, with a search for lower electronic states, extrapolated to no smearing. In those the program solves a few k-points and interpolates to the rest, which isn't its default, and the search's trials take a coarser mesh. The other cells' meshes are about as dense. The other methods are such single points on r²SCAN's lowest structures, scaled to their own volume of Rh: PBEsol (480 eV, lengths × 0.9943) and RPBE (480 eV, lengths × 1.0142). Neighbours are an element's atoms up to 1.25 times as far as its nearest. A segregation energy is a form's energy less that of the guest's lowest form in the perfect crystal, so a negative one means that the boundary binds it. Whether the guest would dissolve or precipitate isn't tested.", "known_errors": "In our tests on 14 cases in metals, twice the area moved the lowest segregation energy by 0.04 eV on average (6% of the mean size, and at most 0.20 eV), and the change in the work of separation by 0.05 eV on average (5% of the mean size, and at most 0.39 eV). Harder searches on other potentials found a form over 0.05 eV lower, in the bulk or at the boundary, in none of 40 random cases, and on the faces in 1 of 40.", "lab_check": "This sort missed its lab check, of segregation energies in metals. Differences between guests' enthalpies in one metal were off by 0.43 eV, or 139% of their measured size. The median of three of our higher-energy boundaries stood for a polycrystal. Ours is the lowest site's energy at 0 K, while a measurement is made hot, and averages over many sites.", "clean_boundary": {"method": "r²SCAN", "crystal": "fcc", "sigma": 5, "disorientation_deg": 36.87, "energy_J_m2": 1.203, "excess_volume_A": 0.25, "work_of_separation_J_m2": 4.09, "roomiest_hole_radius_A": 2.0, "roomiest_hole_radius_in_the_bulk_A": 1.9, "repeat_in_coincidence_cells": 1, "found_by": "A search of 1,241 trials on interatomic potentials, ranked by the learned PET-MAD, varied the grains' slide, the boundary's number of atoms and its repeat, at the crystal's composition. r²SCAN relaxed the lowest candidates, and this is the lowest of those that ended soundly, or the simplest that ties with it. Another form lies within 3% of its energy."}, "in_the_perfect_crystal": [{"form": "interstitial", "r²SCAN": {"nearest_site_of_the_clean_cell_A": 1.9, "guest_to_neighbours_A": {"Rh": [1.94, 1.94, 1.94, 1.94, 1.94, 1.94]}, "guest_Voronoi_volume_A3": 7.3, "largest_move_of_the_host_A": 0.04, "guest_Bader_charge_e": -0.1}}, {"form": "interstitial", "r²SCAN": {"nearest_site_of_the_clean_cell_A": 1.64, "guest_to_neighbours_A": {"Rh": [1.74, 1.74, 1.74, 1.74]}, "guest_Voronoi_volume_A3": 8.3, "largest_move_of_the_host_A": 0.1, "guest_Bader_charge_e": -0.18, "above_the_lowest_eV": 0.24}}], "at_the_boundary": [{"form": "interstitial, on the plane", "r²SCAN": {"nearest_site_of_the_clean_cell_A": 1.72, "guest_to_neighbours_A": {"Rh": [1.78, 1.87, 1.89, 2.02]}, "guest_Voronoi_volume_A3": 8.9, "largest_move_of_the_host_A": 0.06, "guest_Bader_charge_e": -0.12, "segregation_energy_eV": -0.28}}], "lowest_form": {"segregation_energy_eV": {"r²SCAN": -0.28, "PBEsol": -0.26, "RPBE": -0.23}, "agreement": "The methods agree on the sign. In r²SCAN, PBEsol and RPBE the boundary binds the guest. They span 0.05 eV, or 18% of the largest."}, "cohesion": {"method": "The cell is parted at the weakest cut that was found for the clean boundary (others may be as weak) by 13 Å of vacuum, with a dipole correction, and relaxed. The change in the work of separation is the guest's energy on the faces less that in its lowest form at the boundary (Rice and Wang's measure), so a positive one strengthens it and a negative one embrittles it. This is ideal brittle parting, with no plasticity, and it matters only as far as the guest gathers there. r²SCAN relaxed 3 of the potential's forms on the faces.", "lab_check": "This sort passed its lab check, of the sign of a guest's effect on cohesion in metals. Most of those measurements are loose, and the size of the change is unchecked.", "with_the_guest_in_its_lowest_form_on_or_just_under_either_face": {"form": "added, 1.2 Å beyond the outermost plane of a face", "r²SCAN": {"guest_to_neighbours_A": {"Rh": [1.75, 1.75]}, "largest_move_of_the_host_A": 0.04, "guest_Bader_charge_e": -0.18, "change_in_work_function_eV": 0.08, "segregation_energy_eV": -0.88}, "change_in_work_of_separation_eV_per_guest": {"r²SCAN": -0.6, "PBEsol": -0.51, "RPBE": -0.51}, "at_this_coverage": {"r²SCAN": {"J_m2": -0.13, "percent_of_the_clean_work": -3.3}}, "agreement": "The methods agree on the sign. In r²SCAN, PBEsol and RPBE it lowers the work of separation of the boundary. They span 0.09 eV, or 15% of the largest."}, "with_the_guest_left_where_that_cut_finds_it": "the same form"}, "structure": {"about": "The lowest form at the boundary, relaxed in r²SCAN, in Å, from the guest outwards. The boundary is normal to z.", "cell": [[6.009, 6.009, 0.0], [-6.009, 6.009, 0.0], [-1.795, 2.99, 29.013]], "atoms": "H 0.00 0.00 0.00; Rh -1.39 -0.76 0.81; Rh -0.79 1.10 -1.29; Rh 0.45 -1.32 -1.28; Rh -0.12 1.72 1.04; Rh 1.10 -1.96 1.03; Rh 2.25 0.49 1.04; Rh 0.45 -0.14 2.86; Rh 1.66 2.30 -1.02; Rh 2.87 -0.13 -1.27; Rh 1.06 0.50 -3.09; Rh -3.15 -0.14 -1.27; Rh -1.94 -2.51 -1.27; Rh -1.36 -0.72 -3.13; Rh -1.94 1.06 2.86; Rh -0.75 -2.52 2.86; Rh -3.78 0.49 1.03; Rh -2.55 2.85 1.03; Rh 1.66 2.28 2.89; Rh -2.56 -3.16 1.03; Rh 1.65 -3.73 -1.02; Rh -1.94 3.51 -1.27; Rh -0.14 2.89 -3.09; Rh 2.88 -1.33 2.85; Rh 2.24 -1.93 -3.09; Rh 1.09 4.07 1.03; Rh -2.58 1.70 -3.09; Rh -0.15 -3.13 -3.10; Rh -0.13 -4.31 1.03; Rh -3.13 -1.32 2.86; Rh -0.74 3.49 2.86; Rh 4.67 -0.73 0.78; Rh 0.43 4.72 -1.26; Rh 3.44 1.69 -3.09; Rh 1.66 -3.73 2.89; Rh -1.34 -0.73 4.77; Rh -0.15 1.67 4.77; Rh 4.07 1.06 2.85; Rh -0.77 -4.93 -1.27; Rh -0.75 1.09 -5.00; Rh 0.45 -1.32 -5.00; Rh -3.77 -1.93 -3.09; Rh 1.06 -1.92 4.77; Rh 2.26 0.47 4.76; Rh 4.65 -0.71 -3.13; Rh 1.65 2.29 -5.00; Rh 2.84 -0.11 -5.00; Rh -4.96 0.50 -3.09; Rh -3.17 -0.11 -5.00; Rh -1.96 -2.52 -5.01; Rh -3.75 0.46 4.77; Rh -2.54 2.88 4.77; Rh -2.54 -3.13 4.77; Rh -5.56 -0.13 2.85; Rh 1.06 4.09 4.77; Rh -0.15 -4.34 4.77; Rh 1.64 -3.72 -5.00; Rh 0.46 -0.12 6.66; Rh 0.45 4.69 -5.00; Rh 4.05 -2.53 -5.01; Rh 1.04 0.49 -6.90; Rh -1.95 1.07 6.66; Rh -0.75 -4.92 -5.01; Rh -1.35 -0.72 -6.90; Rh -0.74 -2.53 6.67; Rh 1.66 2.28 6.67; Rh -1.34 5.28 4.77; Rh 2.86 -1.33 6.66; Rh -0.15 2.89 -6.90; Rh -3.15 -1.34 6.66; Rh 2.26 -1.91 -6.90; Rh -2.56 1.68 -6.90; Rh -0.74 3.48 6.67; Rh -0.15 -3.12 -6.90; Rh 4.06 1.08 6.66; Rh 3.44 1.68 -6.90; Rh -3.75 -1.91 -6.90; Rh -4.35 2.28 6.67; Rh 4.66 -0.72 -6.90; Rh -5.55 -0.12 6.66; Rh -1.35 -0.73 8.56; Rh -0.14 1.68 8.57; Rh 1.06 -1.92 8.57; Rh 2.26 0.47 8.56; Rh 1.04 -5.52 -6.90; Rh -0.76 1.09 -8.80; Rh 0.45 -1.33 -8.80; Rh 1.65 2.30 -8.80; Rh 2.86 -0.12 -8.80; Rh -3.15 -0.12 -8.80; Rh -3.75 0.47 8.56; Rh -1.96 -2.52 -8.80; Rh -2.55 2.87 8.57; Rh 1.06 4.09 8.57; Rh -0.14 -4.33 8.57; Rh 3.46 2.87 8.57; Rh 1.65 -3.71 -8.80; Rh 0.45 4.68 -8.80; Rh 4.05 -2.52 -8.80; Rh -0.76 -4.92 -8.80; Rh -1.35 5.28 8.56; Rh 0.45 -0.13 10.46; Rh -1.94 1.08 10.46; Rh 1.05 0.48 -10.67; Rh -0.75 -2.53 10.46; Rh -1.36 -0.73 -10.71; Rh 1.66 2.29 10.46; Rh 2.86 -1.33 10.46; Rh -3.15 -1.33 10.46; Rh -0.75 3.48 10.46; Rh -0.16 2.89 -10.71; Rh 2.26 -1.92 -10.71; Rh -0.16 -3.12 -10.71; Rh 4.07 1.08 10.46; Rh 3.46 1.70 -10.71; Rh -3.75 -1.92 -10.71; Rh -4.35 2.29 10.46; Rh 4.65 -0.73 -10.71; Rh 0.45 5.88 10.46; Rh 3.46 -4.31 -10.71; Rh 1.05 -5.52 -10.67; Rh -1.34 -0.74 12.38; Rh -0.15 1.69 12.37; Rh 2.26 0.48 12.34; Rh 1.04 -1.93 12.37; Rh -0.74 1.06 -12.53; Rh 0.47 -1.30 -12.53; Rh 1.63 2.27 -12.53; Rh 2.84 -0.10 -12.53; Rh -3.75 0.48 12.34; Rh -3.17 -0.10 -12.53; Rh -2.54 2.88 12.37; Rh 1.04 4.08 12.37; Rh -1.95 -2.52 -12.78; Rh 3.47 2.88 12.37; Rh 1.63 -3.74 -12.53; Rh -0.74 -4.95 -12.53; Rh -1.34 5.27 12.38; Rh 4.06 -2.52 -12.78; Rh -6.16 1.69 12.37; Rh 6.48 -1.30 -12.53; Rh 0.47 -0.10 14.19; Rh -1.96 1.06 14.19; Rh 1.68 2.26 14.19; Rh -3.17 -1.31 14.19; Rh -0.75 -2.53 14.44; Rh 4.04 1.06 14.19; Rh -0.75 3.48 14.44; Rh -4.33 2.26 14.19; Rh -3.17 4.70 14.19; Rh 0.47 5.91 14.19"}, "run_times": ["relaxations with the learned potential PET-MAD, which propose the guest's sites, 3 runs (108 to 150 atoms): 84 to 393 s each on 16 vCPUs (AMD EPYC).", "r²SCAN relaxation, 4 runs (108 to 109 atoms): 135 to 240 s each on 8 vCPUs (AMD EPYC).", "r²SCAN single point, with a search for lower electronic states, in the DFT code, 5 runs (108 to 151 atoms): 35 to 122 s each on one H200.", "r²SCAN single point, with a search for lower electronic states, in the DFT code (109 atoms): 37 s on one H100.", "PBEsol stresses of the perfect crystal, for its lattice, in the DFT code (1 atoms): 6 s on 16 vCPUs (AMD EPYC).", "PBEsol single point, with a search for lower electronic states, in the DFT code, 2 runs (108 to 109 atoms): 25 to 26 s each on one H100.", "RPBE stresses of the perfect crystal, for its lattice, in the DFT code (1 atoms): 5 s on 16 vCPUs (AMD EPYC).", "RPBE single point, with a search for lower electronic states, in the DFT code, 6 runs (108 to 151 atoms): 22 to 46 s each on one H200.", "r²SCAN relaxation, 16 runs (150 to 151 atoms): 191 to 907 s each on 16 vCPUs (AMD EPYC, Intel Xeon).", "r²SCAN single point, with a search for lower electronic states, in the DFT code, 7 runs (150 to 151 atoms): 1,750 to 2,165 s each on 16 vCPUs (AMD EPYC, Intel Xeon).", "r²SCAN relaxation, 8 runs (150 to 151 atoms): 12 to 27 s each on one H200.", "PBEsol single point, with a search for lower electronic states, in the DFT code, 4 runs (150 to 151 atoms): 40 to 53 s each on one H200."]}